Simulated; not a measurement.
{"formula": "Gd6BCl12", "space_group": "R-3", "property": "band gap", "method": {"name": "HSE06, without phonons or spin–orbit coupling", "program": "dft", "known_error": "In our tests on 27 semiconductors to which it gave under 1 eV, HSE06 missed the measured gap by 0.2 eV on average."}, "notes": ["The least direct gap is taken within one spin.", "HSE06's band edges were sought on its k-mesh, at points where the ground state's bands lie at or near their edges, and where its own levels pointed to a narrower gap. So a place that symmetry doesn't fix is usually taken from those bands, and is only rough.", "HSE06 with spin–orbit coupling isn't set up here for magnets.", "Coordinates of k are in the reciprocal axes of the conventional cell.", "The remaining notes are on the crystal's structure and ground state.", "r²SCAN+rVV10 can choose the wrong magnetic order, or give one to a crystal that really has none."], "caution": "The crystal's structure or ground state is in some doubt; see the notes after the results.", "structure": {"cell": {"a": 14.123, "c": 8.905}, "sites": [["Gd", "18f", 0.0421, 0.1646, 0.8219], ["B", "3a", 0, 0, 0], ["Cl", "18f", 0.0313, 0.5865, 0.6643], ["Cl", "18f", 0.048, 0.1859, 0.3408]], "relaxed_in": "r²SCAN+rVV10", "starting_structure": "a guess, made by putting other elements into another crystal's structure, and relaxing or resizing it with learned potentials"}, "values": {"band_gap_eV": 0.39, "gap_type": "indirect", "valence_top_at": "zone-boundary point k = (0, 1, 0.5)", "conduction_bottom_at": "near k = (0.46, 0.15, 0.12)", "least_direct_gap_eV": 0.59, "least_direct_gap_at": "near k = (0.47, 0.15, 0.09)", "band_gap_with_spin_orbit_eV": null}, "ground_state": {"method": "r²SCAN+rVV10", "program": "dft", "energy_above_hull_meV_per_atom": 21, "band_gap_eV": 0.11, "magnetic_order": "ferromagnetic", "kind_of_order_is_decided_in_this_method": false}, "notes_on_the_results": {"notes": ["Both edges belong to the majority spin.", "The remaining notes are on the crystal's structure and ground state.", "The magnetic order is undecided, since the lowest states are too close to rank with confidence.", "The gap depends on the order: in r²SCAN+rVV10 and on the same k-points, another state, with opposed spins and no net moment, has a gap that is 0.09 eV wider."]}, "run_times": {"this_property": ["HSE06 single point with band energies, 3 runs (19 atoms, 3×3×3 k-mesh, spin-polarised): from 2.6 min (bands at 5 k-points) to 5.7 min (bands at 18 k-points) on 16 vCPUs (Intel Xeon), summing to 12 min.", "HSE06 single point with band energies (19 atoms, 3×3×3 k-mesh, bands at 5 k-points, spin-polarised): 2.8 min on 32 vCPUs (Intel Xeon).", "PBEsol+U single point, 2 runs (19 atoms, 4 k-points, spin-polarised): 14 s each on 4 vCPUs (Intel Xeon).", "PBEsol+U search for the lowest filling of the orbitals (19 atoms, 4 k-points, spin-polarised, light settings): 62 s on 4 vCPUs (Intel Xeon).", "Together these used 4.8 vCPU-hours."]}}